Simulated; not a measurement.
{"material": "P2₁3 PdGa(100) on Cmcm InBr(010)", "family": "metals on semiconductors and insulators", "design": {"substrate": "InBr", "film": "PdGa", "fit": 1}, "method": "One abrupt interface between two stoichiometric slabs in vacuum, at 0 K, with the film strained to the substrate. Indices are on the axes of each space group's standard setting. Each crystal was relaxed beforehand in r²SCAN+rVV10 in VASP. The learned potential PET-MAD ranked its faces and endings, and with D3 chose the arrangement, and but for magnetic metals and some other magnets set the film's thinning and inner displacements and each slab's far face, which DFT holds as they are. r²SCAN+rVV10 in our DFT code (PAW, 480 eV, dipole correction) relaxed up to 6 Å on each side of the interface, and the same atoms of each slab alone, for up to three pairs of endings. The values are those of the pair with the highest work of separation less the cost of its two cuts, which is the potential's less what the bare slabs gain in DFT. Band edges are those of the unstrained bulk crystals in HSE06, plus any spin–orbit shift from r²SCAN in VASP, lined up by the atoms' potentials in each slab's middle, and followed to the interface along any field there.", "check_against_measurements": {"summary": "The barriers were compared with published measurements on 249 pairs, whatever face was measured and with a pair's two barriers related by its measured gap, and were 0.45 eV off for electrons and 0.53 for holes (root mean square), with the largest misses on wide gaps. Their differences between two substrates under one metal beat predicting none, though for electrons only narrowly without the gaps of over 5 eV, but those between two metals on one substrate didn't: they were 0.44 eV off against 0.38, though 70% of those measured at 0.2 eV or more had the right sign. The works were compared with those of 62 pairs, mostly from liquid drops on ceramics or glass and then raised by 28% (the median by which the solid metals' calculated surface energies exceed their liquids' measured surface tensions), and were 0.76 J/m² too high on average, most of all on nitrides, SiC and diamond, and their differences were worse than predicting none (1.04 against 0.54 J/m²). The dipole is unchecked. Where two metals' barriers were calculated to differ by 0.65 eV or more, the measured difference was typically a third of that, so a ranking of metals is the calculation's, and may not hold in real contacts. The 25 electron barriers that were calculated at 0.6 eV or less, with 1.5 eV or more for holes, were 0.5 eV too low on average. About a fifth of the library was added after this comparison: most of its magnets, ordered alloys and semimetals, every crystal of over 24 atoms, and those with Pr, Nd or a noble gas. Eleven electron barriers with those metals, seven of them Cr's, were then 0.77 eV off, or 0.43 without Cr on BN, which was 2.2 eV too low. Three more were stopped unfinished.", "properties": {"electron barrier": {"bar": "missed, with an error in a change of substrate of 0.63 eV, against a bar of 0.40 and 1.31 for predicting no change", "least_change_taken_as_resolved": "0.65 eV"}, "hole barrier": {"bar": "missed, with an error in a change of substrate of 0.80 eV, against a bar of 0.40 and 1.71 for predicting no change", "least_change_taken_as_resolved": "0.8 eV"}}, "failed": {"a barrier's change between two metals on one substrate": "an error of 0.44 eV, against a bar of 0.40 and 0.38 for predicting no change", "work of separation": "an error in a change of 1.04 J/m², against a bar of 0.45 and 0.54 for predicting no change"}}, "known_limit": "Against measurements of liquid metals on crystals with a gap, this method's works of separation did worse than predicting no change. They are those of ideal, clean faces, and can be many times the measured ones, above all on diamond, SiC and nitrides. Our DFT code often warns that a k-mesh, which is shifted off Γ, lacks the crystal's symmetry. For 107 bulk crystals with that warning, the HSE06 gaps were within 0.1 eV of VASP's. Its effect on the slabs is untested.", "warnings": ["Nothing tests how far the two crystals would react in time, or whether this interface could be grown. Other faces, endings or oxygen contents can give very different values."], "substrate": {"formula": "InBr", "space_group": "Cmcm", "lattice_lengths_A": [4.499, 12.216, 4.54], "face": "(010)", "cells_in_the_ending": 1, "outer_planes_before_relaxing": "In, Br at 0.6 Å, Br at 3.0 Å", "on_the_relaxed_bare_face": "each element's outermost atom lies at a depth of 0.0 Å for In and 0.6 Å for Br", "hse06_gap_eV": 1.31, "r2scan_rvv10_gap_without_spin_orbit_coupling_eV": 1.1, "spin_orbit_coupling_included": true, "bare_ionisation_energy_eV": 4.47, "bare_electron_affinity_eV": 3.16}, "film": {"formula": "PdGa", "space_group": "P2_13", "lattice_lengths_A": [4.889, 4.889, 4.889], "face": "(100)", "cells_in_the_ending": 1, "outer_planes_before_relaxing": "PdGa, PdGa at 1.0 Å, PdGa at 2.5 Å", "on_the_relaxed_bare_face": "each element's outermost atom lies at a depth of 0.0 Å for Ga and 0.0 Å for Pd", "note": "The lattice lengths are the unstrained crystal's, and the bare levels the strained film's.", "bare_work_function_eV": 4.65}, "fit": "4 cells of PdGa(100) on 5 of InBr(010), with [001] along [201], in 102.1 Å² and 160 atoms; the film is strained by +3.8% and +2.9% in the plane and −2.8% along its normal", "values": {"electron_barrier_eV": 0.94, "hole_barrier_eV": 0.37, "work_of_separation_J_per_m2": 0.68, "shortest_distance_across_A": 2.63, "interface_dipole_eV": 0.55}, "standard_errors": {}, "definitions": {"electron_barrier_eV": "The substrate's conduction edge less the Fermi level.", "hole_barrier_eV": "The Fermi level less the substrate's valence edge.", "work_of_separation_J_per_m2": "The energy to part the interface into two relaxed slabs, with the film still strained.", "shortest_distance_across_A": "The shortest distance between an atom of the substrate and one of the film.", "interface_dipole_eV": "How far joining raises the film's levels against the substrate's, from where a common vacuum level puts them."}, "search": ["the learned potential PET-MAD, with D3's dispersion, relaxed 32 placings, and has a work of separation of 0.78 J/m² for this one", "InBr ends, before relaxing and in one cell of its face, in In, Br at 0.6 Å, Br at 3.0 Å", "PdGa ends, before relaxing and in one cell of its face, in PdGa, PdGa at 1.0 Å, PdGa at 2.5 Å", "PdGa is chiral, and the search may have laid it in either hand"], "other_endings": [], "bonding": "shortest distance across 2.63 Å (Pd–In, the film's atom first); contacts within 1.17 times their covalent radii and 0.7 Å of both atoms' shortest: Pd–In 6.9 per nm² at 2.63–2.94 Å, Pd–Br 1.0 per nm² at 2.79 Å, Ga–In 1.0 per nm² at 2.84 Å", "structure": {"cell_A": [[-8.998, 4.54, 0.0], [-4.499, -9.08, 0.0], [0.0, 0.0, 48.0]], "symbols": "In Br Br In In Br Br In In Br Br In In Br Br In In Br Br In In Br Br In In Br Br In In Br Br In In Br Br In In Br Br In In Br Br In In Br Br In In Br Br In In Br Br In In Br Br In In Br Br In In Br Br In In Br Br In In Br Br In In Br Br In Pd Ga Ga Pd Pd Ga Ga Pd Pd Ga Ga Pd Pd Ga Ga Pd Pd Ga Ga Pd Pd Ga Ga Pd Pd Ga Ga Pd Pd Ga Ga Pd Pd Ga Ga Pd Pd Ga Ga Pd Pd Ga Ga Pd Pd Ga Ga Pd Pd Ga Ga Pd Pd Ga Ga Pd Pd Ga Ga Pd Pd Ga Ga Pd Pd Ga Ga Pd Pd Ga Ga Pd Pd Ga Ga Pd Pd Ga Ga Pd", "substrate_atoms": 80, "positions_from_the_learned_potential_A": [[-4.5, -1.14, 6.79], [-6.75, -3.4, 7.38], [-9.0, -1.13, 9.78], [-6.75, -3.4, 10.36], [-6.75, -1.14, 12.93], [-9.0, -3.4, 13.52], [-6.75, -1.14, 15.92], [-9.0, -3.4, 16.51], [-4.5, -1.14, 19.04], [-6.75, -3.4, 19.63], [-9.0, -1.14, 22.02], [-6.75, -3.4, 22.62], [-6.7, -1.07, 25.19], [-8.98, -3.2, 25.78], [-6.34, -1.03, 28.07], [-9.1, -3.13, 28.72], [-9.0, -5.68, 6.79], [-6.75, 1.14, 7.38], [-9.0, 3.41, 9.78], [-6.75, 1.14, 10.36], [-6.75, 3.4, 12.93], [-9.0, 1.14, 13.52], [-11.25, -5.67, 15.92], [-9.0, 1.14, 16.51], [-9.0, -5.67, 19.04], [-6.75, 1.14, 19.63], [-9.0, 3.4, 22.02], [-6.75, 1.14, 22.62], [-6.83, 3.4, 25.39], [-8.93, 1.09, 25.78], [-11.05, -5.44, 28.38], [-9.26, 0.6, 29.22], [-9.0, 3.4, 6.79], [-2.25, -3.4, 7.38], [-4.5, -1.13, 9.78], [-2.25, -3.4, 10.36], [-2.25, -1.14, 12.93], [-4.5, -3.4, 13.52], [-2.25, -1.14, 15.92], [-4.5, -3.4, 16.51], [-9.0, 3.4, 19.04], [-2.25, -3.4, 19.63], [-4.5, -1.14, 22.02], [-2.25, -3.4, 22.62], [-2.1, -1.19, 25.07], [-4.55, -3.48, 25.72], [-2.26, -1.56, 27.92], [-4.61, -3.25, 28.59], [-4.5, -5.68, 6.79], [-6.75, -7.94, 7.38], [-9.0, -5.67, 9.78], [-6.75, -7.94, 10.36], [-6.75, -5.67, 12.93], [-4.5, 1.14, 13.52], [-6.75, -5.67, 15.92], [-4.5, 1.14, 16.51], [-4.5, -5.67, 19.04], [-6.75, -7.94, 19.63], [-9.0, -5.67, 22.02], [-6.75, -7.94, 22.62], [-6.72, -5.68, 25.15], [-4.34, 1.15, 25.88], [-6.99, -5.39, 28.06], [-3.63, 0.98, 28.64], [-9.0, -1.14, 6.79], [-11.25, -3.4, 7.38], [-4.5, -5.67, 9.78], [-11.25, -3.4, 10.36], [-11.25, -1.14, 12.93], [-4.5, -7.94, 13.52], [-11.25, -1.14, 15.92], [-4.5, -7.94, 16.51], [-9.0, -1.14, 19.04], [-11.25, -3.4, 19.63], [-4.5, -5.67, 22.02], [-11.25, -3.4, 22.62], [-11.22, -1.13, 25.1], [-4.61, -8.05, 25.8], [-11.59, -1.27, 27.96], [-4.55, -7.92, 29.18], [-10.38, 1.06, 41.16], [-7.81, 0.76, 41.21], [-9.17, 3.32, 40.6], [-6.54, 3.02, 40.39], [-6.71, 0.32, 38.93], [-9.43, 0.51, 38.9], [-5.66, 2.49, 38.09], [-8.31, 2.74, 38.01], [-10.41, 0.95, 36.64], [-7.65, 0.67, 36.58], [-9.2, 3.26, 35.72], [-6.54, 3.04, 35.67], [-6.71, 0.27, 34.28], [-9.44, 0.54, 34.22], [-5.7, 2.55, 33.35], [-8.34, 2.71, 33.35], [-10.43, 0.89, 31.88], [-7.64, 0.59, 31.82], [-9.43, 3.21, 31.12], [-6.71, 2.96, 31.01], [-5.88, -1.21, 41.16], [-3.31, -1.51, 41.21], [-4.67, 1.05, 40.6], [-2.04, 0.75, 40.39], [-2.21, -1.95, 38.93], [-4.93, -1.76, 38.9], [-1.16, 0.22, 38.09], [-3.81, 0.47, 38.01], [-5.91, -1.32, 36.64], [-3.15, -1.6, 36.58], [-4.7, 0.99, 35.72], [-2.04, 0.76, 35.67], [-2.22, -1.99, 34.26], [-4.91, -1.71, 34.23], [-1.17, 0.25, 33.36], [-3.83, 0.46, 33.33], [-5.89, -1.35, 31.93], [-3.21, -1.62, 31.7], [-4.95, 1.05, 31.11], [-2.14, 0.73, 31.0], [-12.63, -3.48, 41.16], [-10.06, -3.78, 41.21], [-11.42, -1.22, 40.6], [-8.79, -1.52, 40.39], [-8.96, -4.22, 38.93], [-11.68, -4.03, 38.9], [-7.91, -2.05, 38.09], [-10.56, -1.8, 38.01], [-12.66, -3.59, 36.64], [-9.9, -3.87, 36.58], [-11.45, -1.29, 35.72], [-8.8, -1.5, 35.68], [-8.97, -4.26, 34.27], [-11.7, -4.0, 34.22], [-7.91, -2.02, 33.37], [-10.57, -1.83, 33.34], [-12.63, -3.59, 31.86], [-9.99, -3.95, 31.79], [-11.7, -1.25, 31.11], [-8.88, -1.65, 30.99], [-8.13, -5.75, 41.16], [-5.56, -6.05, 41.21], [-6.92, -3.49, 40.6], [-4.29, -3.79, 40.39], [-4.46, -6.49, 38.93], [-7.18, -6.3, 38.9], [-3.41, -4.32, 38.09], [-6.06, -4.07, 38.01], [-8.16, -5.86, 36.64], [-5.4, -6.14, 36.58], [-6.97, -3.54, 35.75], [-4.28, -3.77, 35.7], [-4.48, -6.56, 34.26], [-7.2, -6.27, 34.23], [-3.41, -4.29, 33.41], [-6.07, -4.08, 33.43], [-8.16, -5.86, 31.93], [-5.51, -6.13, 31.8], [-7.02, -3.57, 31.14], [-4.4, -3.82, 31.11]], "relaxed_positions_A": [[-4.5, -1.14, 6.79], [-6.75, -3.4, 7.38], [-9.0, -1.13, 9.78], [-6.75, -3.4, 10.36], [-6.75, -1.14, 12.93], [-9.0, -3.4, 13.52], [-6.75, -1.14, 15.92], [-9.0, -3.4, 16.51], [-4.5, -1.14, 19.04], [-6.75, -3.4, 19.63], [-9.0, -1.14, 22.02], [-6.75, -3.4, 22.62], [-6.71, -1.06, 25.13], [-9.03, -3.22, 25.74], [-6.39, -1.03, 28.01], [-9.12, -3.12, 28.63], [-9.0, -5.68, 6.79], [-6.75, 1.14, 7.38], [-9.0, 3.41, 9.78], [-6.75, 1.14, 10.36], [-6.75, 3.4, 12.93], [-9.0, 1.14, 13.52], [-11.25, -5.67, 15.92], [-9.0, 1.14, 16.51], [-9.0, -5.67, 19.04], [-6.75, 1.14, 19.63], [-9.0, 3.4, 22.02], [-6.75, 1.14, 22.62], [-6.87, 3.41, 25.33], [-8.96, 1.06, 25.72], [-11.23, -5.41, 28.36], [-9.33, 0.47, 29.15], [-9.0, 3.4, 6.79], [-2.25, -3.4, 7.38], [-4.5, -1.13, 9.78], [-2.25, -3.4, 10.36], [-2.25, -1.14, 12.93], [-4.5, -3.4, 13.52], [-2.25, -1.14, 15.92], [-4.5, -3.4, 16.51], [-9.0, 3.4, 19.04], [-2.25, -3.4, 19.63], [-4.5, -1.14, 22.02], [-2.25, -3.4, 22.62], [-2.12, -1.19, 25.03], [-4.56, -3.47, 25.71], [-2.25, -1.55, 27.93], [-4.66, -3.3, 28.57], [-4.5, -5.68, 6.79], [-6.75, -7.94, 7.38], [-9.0, -5.67, 9.78], [-6.75, -7.94, 10.36], [-6.75, -5.67, 12.93], [-4.5, 1.14, 13.52], [-6.75, -5.67, 15.92], [-4.5, 1.14, 16.51], [-4.5, -5.67, 19.04], [-6.75, -7.94, 19.63], [-9.0, -5.67, 22.02], [-6.75, -7.94, 22.62], [-6.76, -5.68, 25.09], [-4.35, 1.17, 25.88], [-7.08, -5.32, 28.06], [-3.6, 0.99, 28.63], [-9.0, -1.14, 6.79], [-11.25, -3.4, 7.38], [-4.5, -5.67, 9.78], [-11.25, -3.4, 10.36], [-11.25, -1.14, 12.93], [-4.5, -7.94, 13.52], [-11.25, -1.14, 15.92], [-4.5, -7.94, 16.51], [-9.0, -1.14, 19.04], [-11.25, -3.4, 19.63], [-4.5, -5.67, 22.02], [-11.25, -3.4, 22.62], [-11.27, -1.12, 25.04], [-4.63, -8.03, 25.73], [-11.65, -1.31, 27.97], [-4.57, -7.98, 29.1], [-10.34, 1.07, 41.2], [-7.77, 0.78, 41.26], [-9.13, 3.33, 40.65], [-6.5, 3.03, 40.44], [-6.68, 0.34, 38.98], [-9.4, 0.53, 38.95], [-5.62, 2.51, 38.14], [-8.27, 2.75, 38.06], [-10.38, 0.96, 36.69], [-7.61, 0.68, 36.63], [-9.17, 3.28, 35.76], [-6.52, 3.08, 35.7], [-6.65, 0.28, 34.34], [-9.45, 0.53, 34.24], [-5.67, 2.54, 33.38], [-8.3, 2.64, 33.37], [-10.38, 0.87, 31.86], [-7.64, 0.54, 31.86], [-9.42, 3.22, 31.22], [-6.69, 2.95, 31.05], [-5.84, -1.2, 41.2], [-3.28, -1.49, 41.26], [-4.63, 1.06, 40.65], [-2.0, 0.76, 40.44], [-2.18, -1.93, 38.98], [-4.9, -1.74, 38.95], [-1.12, 0.24, 38.14], [-3.77, 0.48, 38.06], [-5.88, -1.31, 36.69], [-3.11, -1.59, 36.63], [-4.66, 1.01, 35.76], [-2.03, 0.81, 35.71], [-2.15, -1.97, 34.3], [-4.9, -1.72, 34.26], [-1.16, 0.31, 33.41], [-3.81, 0.41, 33.33], [-5.88, -1.34, 31.96], [-3.2, -1.67, 31.74], [-4.93, 1.04, 31.14], [-2.13, 0.73, 31.03], [-12.59, -3.47, 41.2], [-10.02, -3.76, 41.26], [-11.38, -1.21, 40.65], [-8.75, -1.51, 40.44], [-8.93, -4.2, 38.98], [-11.65, -4.01, 38.95], [-7.87, -2.03, 38.14], [-10.52, -1.79, 38.06], [-12.63, -3.58, 36.69], [-9.86, -3.86, 36.63], [-11.42, -1.27, 35.75], [-8.77, -1.46, 35.71], [-8.93, -4.23, 34.3], [-11.7, -3.99, 34.24], [-7.89, -1.99, 33.4], [-10.54, -1.87, 33.34], [-12.67, -3.59, 31.87], [-10.01, -3.99, 31.81], [-11.68, -1.27, 31.14], [-8.87, -1.74, 31.0], [-8.09, -5.74, 41.2], [-5.53, -6.03, 41.26], [-6.88, -3.48, 40.65], [-4.25, -3.78, 40.44], [-4.43, -6.47, 38.98], [-7.15, -6.28, 38.95], [-3.37, -4.3, 38.14], [-6.02, -4.06, 38.06], [-8.13, -5.85, 36.69], [-5.36, -6.13, 36.63], [-6.94, -3.52, 35.78], [-4.25, -3.74, 35.74], [-4.41, -6.52, 34.29], [-7.2, -6.26, 34.26], [-3.38, -4.24, 33.44], [-6.03, -4.1, 33.45], [-8.15, -5.86, 31.95], [-5.52, -6.15, 31.83], [-7.0, -3.58, 31.19], [-4.38, -3.84, 31.13]], "largest_force_eV_per_A": 0.058}, "run_times": ["structure search with the learned potential PET-MAD and D3 (160 atoms): 218 s on 16 vCPUs (AMD EPYC).", "r²SCAN+rVV10 potentials and edges of a bulk crystal in our DFT code (4 atoms): 7 s on 16 vCPUs (AMD EPYC).", "HSE06 band edges of a bulk crystal in our DFT code (4 atoms): 8 s on 16 vCPUs (AMD EPYC).", "r²SCAN+rVV10 relaxation of a slab in our DFT code, 3 runs (80 to 160 atoms): 73 to 574 s each on 16 vCPUs (AMD EPYC, Intel Xeon).", "r²SCAN+rVV10 single point of a slab in our DFT code (160 atoms): 452 s on 60 vCPUs (AMD EPYC).", "r²SCAN+rVV10 single point of a slab in our DFT code, 2 runs (80 atoms): 66 to 200 s each on 16 vCPUs (AMD EPYC)."]}